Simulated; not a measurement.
{"property": "segregation of a dopant, solute or vacancy to a planar fault", "host": "Al3Sc", "host_structure": "L1₂", "fault": "superlattice intrinsic stacking fault on (1 1 1), with a shift of 1/3[-1 -1 2]", "guest": "Cu on a site of Sc", "series": ["Guests on sites of Sc at the superlattice intrinsic stacking fault on (1 1 1), with a shift of 1/3[-1 -1 2] in L1₂ Al3Sc"], "definition": "A segregation energy is that of the cell with the guest at a site, less that with it at the reference, 10.6 Å from the fault's middle. A negative one means that the fault binds the guest.", "method": "r²SCAN in our DFT code, with plane waves and PAW, in a fixed periodic cell of 120 sites, in which the faults lie 24 Å apart and the guest 10.0 Å from its images. The learned potential PET-MAD, which knows no charge, relaxed 15 starts, with the guest or its neighbours pushed off each site. r²SCAN relaxed every atom, from each ideal site and from a form off it, keeping each start's symmetry. The plane waves faded out smoothly about a cutoff of 450 eV, with Gaussian smearing of 0.2 eV, and energies are taken to zero width. It was relaxed on 3×3×1 k-points, and its energy is on 7×7×2. Our DFT code's search for lower electronic states ran on each final structure, on the coarser mesh, and included magnetic ones. PBEsol and RPBE repeated the main sites as single points on r²SCAN's structures, at 360 and 360 eV. The structures were scaled by 0.996 for PBEsol and 1.013 for RPBE, which brings the pure host to that functional's own volume. As one of a random few per cent, r²SCAN's single points were repeated in VASP 6.6.1, at 520 eV and from our DFT code's moments, on the coarser mesh and with our DFT code's change to the finer one added. There is no spin–orbit coupling, and no vibration or temperature. Neighbours are listed out to 3.53 Å, or to 1.22 times the nearest one's distance if that is more.", "known_errors": "These segregation energies haven't been checked against measurements. Wider or longer cells, or denser k-meshes, moved the energies of ten substitutional solutes in nonmagnetic elemental metals by 0.005 eV (5%) on average, and at most by 0.02. Larger cells weren't tried in compounds. A search with three times the starts and no symmetry changed one of 13 cases drawn at random, none of them an interstitial, by over 0.01 eV. That was Ni in TiN, by 0.06, which can leave its site in several directions. A metal's expansion is an estimate, corrected by the finer mesh's stress and a guessed stiffness, and can differ by 0.05 Å from its relaxed structure's.", "doubts": ["Some of these results are doubtful; see the notes after them."], "segregation_energy_on_the_site_nearest_the_fault's_middle_eV": {"r2SCAN": -0.445, "PBEsol": -0.422, "RPBE": -0.38, "r2SCAN in VASP": -0.443}, "agreement": "The methods agree on the sign. They span 0.065, or 15% of their mean size.", "sites": [{"height_ang": 1.14, "segregation_energy_eV": {"r2SCAN": -0.445, "PBEsol": -0.422, "RPBE": -0.38, "r2SCAN in VASP": -0.443}, "r2SCAN": {"without_the_guest": {"neighbours_ang": "9 Al at 2.891, 3 Al at 2.910", "bader_charge_e": 1.28}, "neighbours_ang": "2 Al at 2.498, 2 Al at 2.592, 4 Al at 2.822, 1 Al at 2.963, 1 Al at 3.232, 2 Al at 3.242", "move_off_the_site_ang": 0.53, "bader_charge_e": -1.07, "segregation_on_the_coarser_mesh_eV": -0.453}}, {"height_ang": 3.5, "segregation_energy_eV": {"r2SCAN": -0.299, "PBEsol": -0.302, "RPBE": -0.277, "r2SCAN in VASP": -0.297}, "r2SCAN": {"without_the_guest": {"neighbours_ang": "9 Al at 2.891, 3 Al at 2.919", "bader_charge_e": 1.26}, "neighbours_ang": "2 Al at 2.585, 2 Al at 2.666, 1 Al at 2.738, 2 Al at 2.832, 1 Al at 2.933, 2 Al at 3.013, 2 Al at 3.120", "move_off_the_site_ang": 0.37, "bader_charge_e": -0.79, "segregation_on_the_coarser_mesh_eV": -0.297}}, {"height_ang": 5.85, "segregation_energy_eV": {"r2SCAN": -0.043}, "r2SCAN": {"without_the_guest": {"neighbours_ang": "3 Al at 2.881, 6 Al at 2.890, 3 Al at 2.902", "bader_charge_e": 1.26}, "neighbours_ang": "2 Al at 2.504, 2 Al at 2.613, 1 Al at 2.711, 2 Al at 2.849, 1 Al at 2.982, 2 Al at 3.117, 2 Al at 3.245", "move_off_the_site_ang": 0.53, "bader_charge_e": -1.01, "segregation_on_the_coarser_mesh_eV": -0.033}}, {"height_ang": 8.22, "segregation_energy_eV": {"r2SCAN": -0.018}, "r2SCAN": {"without_the_guest": {"neighbours_ang": "12 Al at 2.891", "bader_charge_e": 1.26}, "neighbours_ang": "2 Al at 2.544, 2 Al at 2.562, 1 Al at 2.821, 2 Al at 2.847, 1 Al at 2.854, 2 Al at 3.180, 2 Al at 3.194", "move_off_the_site_ang": 0.5, "bader_charge_e": -1.0, "segregation_on_the_coarser_mesh_eV": -0.004}}, {"height_ang": 10.58, "role": "the reference", "stands_at_eV": 0.0, "r2SCAN": {"without_the_guest": {"neighbours_ang": "12 Al at 2.891", "bader_charge_e": 1.26}, "neighbours_ang": "2 Al at 2.521, 2 Al at 2.571, 1 Al at 2.785, 2 Al at 2.848, 1 Al at 2.902, 2 Al at 3.177, 2 Al at 3.239", "move_off_the_site_ang": 0.53, "bader_charge_e": -1.03}}], "change_in_the_fault's_energy_for_each_percent_of_those_sites_mJ_per_m2": {"about": "It's an estimate for dilute guests spread at random, with no segregation. One part sums the energies on the 6 atomic planes of Sc nearest the fault, and is uncertain by about 0.6, from the reference alone. The other is from the fault's own stress, as each per cent changes the lattice by −0.022%, taken as alike along all axes.", "r2SCAN": -7.9, "its_parts": {"from_the_sites": -8.7, "from_the_lattice": 0.8}}, "relaxation_volume_at_the_reference_from_the_cell's_pressure_r2SCAN_ang3": -4.4, "clean_fault_r2SCAN": {"energy_mJ_per_m2": 224, "expansion_along_the_normal_ang": -0.08, "volume_for_each_site_ang3": 17.03}, "perfect_crystal_r2SCAN": {"space_group": "Pm-3m (221)", "unstrained_cell_to_which_the_indices_refer": {"a_ang": 4.087, "b_ang": 4.087, "c_ang": 4.087, "alpha": 90.0, "beta": 90.0, "gamma": 90.0}, "bulk_modulus_at_fixed_shape_and_sites_GPa": 94}, "structures_r2SCAN": {"about": "The atoms are those nearest the guest, in Å from it, with z along the fault's normal.", "cell_ang": [[8.669, -5.005, 0.0], [0.0, 10.01, 0.0], [-2.89, -1.668, 23.551]], "at_a_height_of_1.14_ang": ["Cu 0.000 0.000 0.000", "Al 2.474 -0.301 -0.164", "Al 0.976 2.294 -0.164", "Al 0.992 -1.073 2.140", "Al -0.433 1.396 2.140", "Al 0.997 -2.634 -0.162", "Al -1.783 2.180 -0.162", "Al 0.992 -1.067 -2.417", "Al -0.428 1.392 -2.417", "Al -1.822 -1.052 2.087", "Al -1.852 -1.069 -2.424", "Al -1.863 -2.648 -0.168", "Al -3.225 -0.289 -0.168", "Sc 2.499 1.443 2.178", "Sc 2.519 1.455 -2.502", "Sc -0.430 -3.631 2.179", "Sc -3.359 1.443 2.179", "Sc -0.432 -3.647 -2.498", "Sc -3.374 1.450 -2.498", "Al 3.909 -1.061 2.165", "Al 1.035 3.916 2.165", "Al 3.787 -2.681 -0.164", "Al -0.428 4.621 -0.164", "Al 4.031 2.327 -0.166", "Al 1.018 0.588 4.511", "Al 3.798 -1.102 -2.495", "Al 0.944 3.840 -2.495", "Al -1.879 3.903 2.157", "Al 2.441 -3.579 2.157", "Sc -0.429 -0.247 -4.825"], "at_the_reference": ["Cu 0.000 0.000 0.000", "Al 1.114 -1.036 2.010", "Al -0.340 1.483 2.010", "Al 2.538 -0.203 -0.358", "Al 1.093 2.299 -0.358", "Al -1.737 -1.003 1.932", "Al 1.063 -2.619 -0.355", "Al -1.736 2.230 -0.355", "Al 1.052 0.607 -2.636", "Al -1.748 -2.628 -0.365", "Al -3.150 -0.199 -0.365", "Al -0.350 -1.822 -2.654", "Al -1.753 0.608 -2.654", "Sc 2.579 1.489 2.012", "Sc -0.336 -3.561 2.011", "Sc -3.252 1.489 2.011", "Sc 2.578 -1.885 -2.717", "Sc -0.343 3.176 -2.717", "Al 1.117 0.645 4.360", "Al 4.000 -1.018 2.003", "Al 1.118 3.973 2.003", "Al 3.999 2.309 -0.357", "Sc -3.264 -1.884 -2.722", "Al -0.333 -1.862 4.351", "Al -1.779 0.643 4.351", "Al 2.543 -3.525 1.998", "Al -1.781 3.965 1.998", "Al 3.998 -2.700 -0.353", "Al -0.339 4.813 -0.353", "Al 3.977 0.626 -2.710"]}, "notes_on_the_results": {"doubts": ["The guest lies 0.53 Å off its site at the reference, and not every direction was tried at each site. "]}, "run_times": ["r²SCAN relaxation of the perfect crystal, in our DFT code (4 atoms): 14 s on 8 vCPUs (AMD EPYC).", "a search of a boundary's structures on the learned potential PET-MAD (40 atoms): 38 s on 16 vCPUs (Intel Xeon).", "r²SCAN relaxation of a fault, with single points of it and of the perfect crystal, in our DFT code (40 atoms): 290 s on 16 vCPUs (AMD EPYC).", "a search of a guest's sites and forms on the learned potential PET-MAD (120 atoms): 70 s on 16 vCPUs (AMD EPYC).", "r²SCAN runs of the wide cell without a guest, in our DFT code, 2 runs (120 atoms): 127 to 299 s each on 16 vCPUs (AMD EPYC, Intel Xeon).", "r²SCAN relaxation and single point of a guest at one site, in our DFT code, 10 runs (120 atoms): 325 to 2,298 s each on 16 vCPUs (AMD EPYC, Intel Xeon).", "PBEsol search for the perfect crystal's volume, in our DFT code (4 atoms): 5 s on 8 vCPUs (AMD EPYC).", "PBEsol single points on r²SCAN's structures, in our DFT code, 3 runs (120 atoms): 254 to 341 s each on 16 vCPUs (AMD EPYC, Intel Xeon 6975P-C).", "RPBE search for the perfect crystal's volume, in our DFT code (4 atoms): 6 s on 8 vCPUs (AMD EPYC).", "RPBE single points on r²SCAN's structures, in our DFT code, 3 runs (120 atoms): 246 to 933 s each on 16 vCPUs (Intel Xeon, Intel Xeon Platinum 8259CL)."]}